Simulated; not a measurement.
{"series": "Selective deposition: SiH₃(NiPr₂) [(diisopropylamino)silane] on a layer of each inhibitor on bare Mo(110)", "what_changes": "the inhibitor", "about": "These values are gathered from the members' own records, and the series may have further members that aren't given here. A pair of members is compared in the methods that have both. The methods disagree on it if two put it in opposite orders, each by more than any stated margin, and it's otherwise too close to tell if one is within that margin. Signs are counted likewise. A percentage is null where the mean size is within the margin. Agreement between methods doesn't show that they're right.", "quantities": [{"quantity": "the whole precursor's adsorption energy on the full layer, in eV", "methods_and_checks": ["Plane-wave PAW DFT on slabs in the DFT code. Learned potentials proposed the structures, r²SCAN+rVV10 converged them, and any other method is a single point on those. Energies have no zero-point terms. Each member has the fastest of its searched reactions, by transition-state theory at 250 °C and 10 Pa, so the sort can change along the series. A product can fall back until its by-product leaves, or until a further step uses it up, which is assumed to take a second. An H atom that splits off an arriving molecule on a metal is assumed not to return. The layer is one packing in a small periodic cell, on an ideal slab, and a missing molecule repeats in every cell. A real layer has a range of gaps, and boundaries and dirt, and can spread aside to make room. A co-reactant can also change it, as by hydrolysing a silane's remaining ligands. So these numbers don't say whether a real film grows. No barrier in a layer has been checked against a measurement. Forty cases on layers were searched again, from another seed and with twice the effort. In r²SCAN+rVV10, 76 bound states moved by 0.06 eV on average (5% of the binding), and three were lower by 0.2 to 0.9 eV. 126 reactions' tops moved by 0.15 eV (13% of their mean distance from the gas's level): 12 were lower by 0.2 to 1.3 eV, and 14 higher by 0.2 to 1.0. So the fastest rate at 250 °C moved over a hundredfold on 17 of 75 faces. Both searches share their potentials and their rules for sites, and can miss the same path. These are calculated steps on ideal slabs, and no forecast of whether or where a film grows, even where the methods agree. A rule that we built on such steps called 22 of 50 published cases of selective deposition rightly (44%), where always saying “no selectivity” gets 25."], "members": [{"member": "BuSH [butanethiol]", "r²SCAN+rVV10": -0.42, "rev-vdW-DF2": -0.38, "optB88-vdW": -0.57}, {"member": "SiMe₃(NMe₂) [(dimethylamino)trimethylsilane]", "r²SCAN+rVV10": -0.41, "rev-vdW-DF2": -0.35, "optB88-vdW": -0.56}]}, {"quantity": "the energy of the fastest reaction's top on the full layer, from the reactants, in eV", "methods_and_checks": ["Plane-wave PAW DFT on slabs in the DFT code. Learned potentials proposed the structures, r²SCAN+rVV10 converged them, and any other method is a single point on those. Energies have no zero-point terms. Each member has the fastest of its searched reactions, by transition-state theory at 250 °C and 10 Pa, so the sort can change along the series. A product can fall back until its by-product leaves, or until a further step uses it up, which is assumed to take a second. An H atom that splits off an arriving molecule on a metal is assumed not to return. The layer is one packing in a small periodic cell, on an ideal slab, and a missing molecule repeats in every cell. A real layer has a range of gaps, and boundaries and dirt, and can spread aside to make room. A co-reactant can also change it, as by hydrolysing a silane's remaining ligands. So these numbers don't say whether a real film grows. No barrier in a layer has been checked against a measurement. Forty cases on layers were searched again, from another seed and with twice the effort. In r²SCAN+rVV10, 76 bound states moved by 0.06 eV on average (5% of the binding), and three were lower by 0.2 to 0.9 eV. 126 reactions' tops moved by 0.15 eV (13% of their mean distance from the gas's level): 12 were lower by 0.2 to 1.3 eV, and 14 higher by 0.2 to 1.0. So the fastest rate at 250 °C moved over a hundredfold on 17 of 75 faces. Both searches share their potentials and their rules for sites, and can miss the same path. These are calculated steps on ideal slabs, and no forecast of whether or where a film grows, even where the methods agree. A rule that we built on such steps called 22 of 50 published cases of selective deposition rightly (44%), where always saying “no selectivity” gets 25."], "members": [{"member": "BuSH [butanethiol]", "note": "SiH₃(NiPr₂) → SiH₂(NiPr₂)* + H*. Its top is a constrained structure, and no saddle. Somewhere on its path inhibitors have moved across the face, with no barrier calculated for that.", "r²SCAN+rVV10": 3.07, "rev-vdW-DF2": 3.31, "optB88-vdW": 3.06}]}, {"quantity": "the whole precursor's adsorption energy on the layer with one molecule missing, in eV", "methods_and_checks": ["Plane-wave PAW DFT on slabs in the DFT code. Learned potentials proposed the structures, r²SCAN+rVV10 converged them, and any other method is a single point on those. Energies have no zero-point terms. Each member has the fastest of its searched reactions, by transition-state theory at 250 °C and 10 Pa, so the sort can change along the series. A product can fall back until its by-product leaves, or until a further step uses it up, which is assumed to take a second. An H atom that splits off an arriving molecule on a metal is assumed not to return. The layer is one packing in a small periodic cell, on an ideal slab, and a missing molecule repeats in every cell. A real layer has a range of gaps, and boundaries and dirt, and can spread aside to make room. A co-reactant can also change it, as by hydrolysing a silane's remaining ligands. So these numbers don't say whether a real film grows. No barrier in a layer has been checked against a measurement. Forty cases on layers were searched again, from another seed and with twice the effort. In r²SCAN+rVV10, 76 bound states moved by 0.06 eV on average (5% of the binding), and three were lower by 0.2 to 0.9 eV. 126 reactions' tops moved by 0.15 eV (13% of their mean distance from the gas's level): 12 were lower by 0.2 to 1.3 eV, and 14 higher by 0.2 to 1.0. So the fastest rate at 250 °C moved over a hundredfold on 17 of 75 faces. Both searches share their potentials and their rules for sites, and can miss the same path. These are calculated steps on ideal slabs, and no forecast of whether or where a film grows, even where the methods agree. A rule that we built on such steps called 22 of 50 published cases of selective deposition rightly (44%), where always saying “no selectivity” gets 25."], "members": [{"member": "BuSH [butanethiol]", "r²SCAN+rVV10": -0.4, "rev-vdW-DF2": -0.43, "optB88-vdW": -0.66}, {"member": "SiMe₃(NMe₂) [(dimethylamino)trimethylsilane]", "r²SCAN+rVV10": -3.44, "rev-vdW-DF2": -3.11, "optB88-vdW": -3.09}]}, {"quantity": "the energy of the fastest reaction's top on the layer with one molecule missing, from the reactants, in eV", "methods_and_checks": ["Plane-wave PAW DFT on slabs in the DFT code. Learned potentials proposed the structures, r²SCAN+rVV10 converged them, and any other method is a single point on those. Energies have no zero-point terms. Each member has the fastest of its searched reactions, by transition-state theory at 250 °C and 10 Pa, so the sort can change along the series. A product can fall back until its by-product leaves, or until a further step uses it up, which is assumed to take a second. An H atom that splits off an arriving molecule on a metal is assumed not to return. The layer is one packing in a small periodic cell, on an ideal slab, and a missing molecule repeats in every cell. A real layer has a range of gaps, and boundaries and dirt, and can spread aside to make room. A co-reactant can also change it, as by hydrolysing a silane's remaining ligands. So these numbers don't say whether a real film grows. No barrier in a layer has been checked against a measurement. Forty cases on layers were searched again, from another seed and with twice the effort. In r²SCAN+rVV10, 76 bound states moved by 0.06 eV on average (5% of the binding), and three were lower by 0.2 to 0.9 eV. 126 reactions' tops moved by 0.15 eV (13% of their mean distance from the gas's level): 12 were lower by 0.2 to 1.3 eV, and 14 higher by 0.2 to 1.0. So the fastest rate at 250 °C moved over a hundredfold on 17 of 75 faces. Both searches share their potentials and their rules for sites, and can miss the same path. These are calculated steps on ideal slabs, and no forecast of whether or where a film grows, even where the methods agree. A rule that we built on such steps called 22 of 50 published cases of selective deposition rightly (44%), where always saying “no selectivity” gets 25."], "members": [{"member": "BuSH [butanethiol]", "note": "SiH₃(NiPr₂) → SiH₂(NiPr₂)* + H*, where the product has changes beyond this equation (1 more H parted from the Si). Its top is a constrained structure, and no saddle. Somewhere on its path other bonds changed too, or an inhibitor was pushed up.", "r²SCAN+rVV10": 0.7, "rev-vdW-DF2": 0.93, "optB88-vdW": 0.58}, {"member": "SiMe₃(NMe₂) [(dimethylamino)trimethylsilane]", "note": "SiH₃(NiPr₂) → SiH₂(NiPr₂)* + H*, where the product has changes beyond this equation (2 more H parted from the Si). It's taken to have no barrier, which DFT didn't test. Somewhere on its path other bonds changed too, or an inhibitor was pushed up."}]}]}